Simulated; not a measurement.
{"material": "I4/mmm TiAl₃(112) on Imma MgB₇(011)", "family": "metals on semiconductors and insulators", "design": {"substrate": "MgB7", "film": "TiAl3", "fit": 1}, "method": "One abrupt interface between two stoichiometric slabs in vacuum, at 0 K, with the film strained to the substrate. Indices are on the axes of each space group's standard setting. Each crystal was relaxed beforehand in r²SCAN+rVV10 in VASP. The learned potential PET-MAD ranked its faces and endings, and with D3 chose the arrangement, and but for magnetic metals and some other magnets set the film's thinning and inner displacements and each slab's far face, which DFT holds as they are. r²SCAN+rVV10 in our DFT code (PAW, 480 eV, dipole correction) relaxed up to 6 Å on each side of the interface, and the same atoms of each slab alone, for up to three pairs of endings. The values are those of the pair with the highest work of separation less the cost of its two cuts, which is the potential's less what the bare slabs gain in DFT. Band edges are those of the unstrained bulk crystals in HSE06, plus any spin–orbit shift from r²SCAN in VASP, lined up by the atoms' potentials in each slab's middle, and followed to the interface along any field there.", "check_against_measurements": {"summary": "The barriers were compared with published measurements on 249 pairs, whatever face was measured and with a pair's two barriers related by its measured gap, and were 0.45 eV off for electrons and 0.53 for holes (root mean square), with the largest misses on wide gaps. Their differences between two substrates under one metal beat predicting none, though for electrons only narrowly without the gaps of over 5 eV, but those between two metals on one substrate didn't: they were 0.44 eV off against 0.38, though 70% of those measured at 0.2 eV or more had the right sign. The works were compared with those of 62 pairs, mostly from liquid drops on ceramics or glass and then raised by 28% (the median by which the solid metals' calculated surface energies exceed their liquids' measured surface tensions), and were 0.76 J/m² too high on average, most of all on nitrides, SiC and diamond, and their differences were worse than predicting none (1.04 against 0.54 J/m²). The dipole is unchecked. Where two metals' barriers were calculated to differ by 0.65 eV or more, the measured difference was typically a third of that, so a ranking of metals is the calculation's, and may not hold in real contacts. The 25 electron barriers that were calculated at 0.6 eV or less, with 1.5 eV or more for holes, were 0.5 eV too low on average. About a fifth of the library was added after this comparison: most of its magnets, ordered alloys and semimetals, every crystal of over 24 atoms, and those with Pr, Nd or a noble gas. Eleven electron barriers with those metals, seven of them Cr's, were then 0.77 eV off, or 0.43 without Cr on BN, which was 2.2 eV too low. Three more were stopped unfinished.", "properties": {"electron barrier": {"bar": "missed, with an error in a change of substrate of 0.63 eV, against a bar of 0.40 and 1.31 for predicting no change", "least_change_taken_as_resolved": "0.65 eV"}, "hole barrier": {"bar": "missed, with an error in a change of substrate of 0.80 eV, against a bar of 0.40 and 1.71 for predicting no change", "least_change_taken_as_resolved": "0.8 eV"}}, "failed": {"a barrier's change between two metals on one substrate": "an error of 0.44 eV, against a bar of 0.40 and 0.38 for predicting no change", "work of separation": "an error in a change of 1.04 J/m², against a bar of 0.45 and 0.54 for predicting no change"}}, "known_limit": "Against measurements of liquid metals on crystals with a gap, this method's works of separation did worse than predicting no change. They are those of ideal, clean faces, and can be many times the measured ones, above all on diamond, SiC and nitrides. Our DFT code often warns that a k-mesh, which is shifted off Γ, lacks the crystal's symmetry. For 107 bulk crystals with that warning, the HSE06 gaps were within 0.1 eV of VASP's. Its effect on the slabs is untested.", "warnings": ["Only those faces of MgB₇ that have small cells were tried, so it may have one of lower energy.", "Nothing tests how far the two crystals would react in time, or whether this interface could be grown. Other faces, endings or oxygen contents can give very different values."], "caution": "Some of these results are doubtful; see the notes after them.", "substrate": {"formula": "MgB7", "space_group": "Imma", "lattice_lengths_A": [5.954, 10.416, 8.092], "face": "(011)", "cells_in_the_ending": 1, "outer_planes_before_relaxing": "MgB₅, B₄ at 1.1 Å, B at 1.3 Å, B at 2.0 Å", "on_the_relaxed_bare_face": "each element's outermost atom lies at a depth of 0.0 Å for B and 0.2 Å for Mg", "hse06_gap_eV": 2.15, "r2scan_rvv10_gap_without_spin_orbit_coupling_eV": 1.67, "spin_orbit_coupling_included": false, "bare_ionisation_energy_eV": 5.92, "bare_electron_affinity_eV": 3.77}, "film": {"formula": "TiAl3", "space_group": "I4/mmm", "lattice_lengths_A": [3.816, 3.816, 8.548], "face": "(112)", "cells_in_the_ending": 1, "outer_planes_before_relaxing": "TiAl₃, TiAl₃ at 2.3 Å", "on_the_relaxed_bare_face": "each element's outermost atom lies at a depth of 0.0 Å for Al and 0.2 Å for Ti", "note": "The lattice lengths are the unstrained crystal's, and the bare levels the strained film's.", "bare_work_function_eV": 4.28}, "fit": "3 cells of TiAl₃(112) on 2 of MgB₇(011), with [3-1-1] along [1-11], in 78.5 Å² and 264 atoms; the film is strained by +0.6% and −4.6% in the plane and +0.8% along its normal", "values": {"electron_barrier_eV": 1.12, "hole_barrier_eV": 1.03, "work_of_separation_J_per_m2": 3.08, "shortest_distance_across_A": 2.18, "interface_dipole_eV": -0.62}, "standard_errors": {}, "definitions": {"electron_barrier_eV": "The substrate's conduction edge less the Fermi level.", "hole_barrier_eV": "The Fermi level less the substrate's valence edge.", "work_of_separation_J_per_m2": "The energy to part the interface into two relaxed slabs, with the film still strained.", "shortest_distance_across_A": "The shortest distance between an atom of the substrate and one of the film.", "interface_dipole_eV": "How far joining raises the film's levels against the substrate's, from where a common vacuum level puts them."}, "search": ["the learned potential PET-MAD, with D3's dispersion, relaxed 32 placings, and has a work of separation of 3.15 J/m² for this one", "MgB₇ ends, before relaxing and in one cell of its face, in MgB₅, B₄ at 1.1 Å, B at 1.3 Å, B at 2.0 Å", "TiAl₃ ends, before relaxing and in one cell of its face, in TiAl₃, TiAl₃ at 2.3 Å"], "other_endings": [], "bonding": "shortest distance across 2.18 Å (Al–B, the film's atom first); contacts within 1.17 times their covalent radii and 0.7 Å of both atoms' shortest: Al–B 11.5 per nm² at 2.18–2.40 Å, Ti–B 12.7 per nm² at 2.21–2.81 Å, Al–Mg 5.1 per nm² at 2.70–3.04 Å, Ti–Mg 1.3 per nm² at 3.02 Å", "structure": {"cell_A": [[-2.977, 6.595, 0.0], [-8.932, -6.595, 0.0], [0.0, 0.0, 44.8]], "symbols": "B B Mg B B B B B B B B B B B B Mg Mg B B B B B B B B B B B B Mg B B B B Mg B B B B B B B B B B B B Mg Mg B B B B B B B B B B B B Mg B B B B Mg B B B B B B B B B B B B Mg Mg B B B B B B B B B B B B Mg B B B B Mg B B B B B B B B B B B B Mg Mg B B B B B B B B B B B B Mg B B B B Mg B B B B B B B B B B B B Mg Mg B B B B B B B B B B B B Mg B B B B Mg B B B B B B B B B B B B Mg Mg B B B B B B B B B B B B Mg B B Ti Al Al Al Ti Al Al Al Ti Al Al Al Ti Al Al Al Ti Al Al Al Ti Al Al Al Ti Al Al Al Ti Al Al Al Ti Al Al Al Ti Al Al Al Ti Al Al Al Ti Al Al Al Ti Al Al Al Ti Al Al Al Ti Al Al Al Ti Al Al Al Ti Al Al Al Ti Al Al Al", "substrate_atoms": 192, "positions_from_the_learned_potential_A": [[-2.13, 2.18, 6.8], [-3.83, 2.18, 6.81], [-2.95, 4.42, 6.95], [-4.35, 0.4, 6.85], [-1.6, 0.41, 6.85], [-8.93, -0.61, 7.09], [-8.93, -6.31, 7.38], [-2.98, 1.0, 7.73], [-8.02, -3.61, 7.78], [-9.84, -3.61, 7.78], [-8.93, -2.07, 8.02], [-8.93, -4.88, 8.6], [-7.48, -2.5, 9.06], [-10.38, -2.5, 9.06], [-2.98, 4.87, 9.19], [-10.45, -0.09, 9.15], [-7.42, -0.09, 9.15], [-2.98, 1.47, 9.49], [-1.47, 2.37, 9.45], [-4.49, 2.37, 9.45], [-8.93, -1.79, 9.87], [-8.93, -4.62, 10.44], [-9.85, -3.07, 10.71], [-8.01, -3.07, 10.71], [-2.98, 5.56, 10.8], [-8.93, -0.21, 10.75], [-8.93, -5.96, 11.53], [-10.44, -0.43, 11.65], [-7.43, -0.43, 11.65], [-2.98, 1.88, 11.7], [-3.9, 4.41, 11.8], [-2.05, 4.41, 11.8], [-5.03, 0.48, 13.07], [-0.93, 0.48, 13.07], [-8.93, -3.58, 13.17], [-7.43, -1.27, 13.22], [-10.44, -1.27, 13.22], [-2.98, 4.25, 13.34], [-8.93, -1.45, 14.08], [-2.98, 5.94, 14.09], [-2.05, 1.35, 14.18], [-3.9, 1.35, 14.18], [-2.98, 2.88, 14.41], [-2.98, 0.07, 15.03], [-1.51, 2.5, 15.42], [-4.45, 2.5, 15.42], [-8.93, -3.23, 15.46], [-7.44, -1.67, 15.63], [-10.42, -1.67, 15.63], [-2.98, 6.49, 15.8], [-4.45, 0.77, 15.84], [-1.51, 0.77, 15.84], [-2.98, 3.19, 16.23], [-2.98, 0.38, 16.85], [-3.9, 1.92, 17.08], [-2.05, 1.92, 17.08], [-8.93, -2.68, 17.17], [-2.98, 4.71, 17.18], [-8.93, -0.99, 17.92], [-7.46, -2.06, 18.04], [-10.4, -2.06, 18.04], [-8.93, -6.35, 18.09], [-9.86, -3.82, 18.19], [-8.0, -3.82, 18.19], [-8.0, -1.15, 19.46], [-9.86, -1.15, 19.46], [-2.98, 1.38, 19.56], [-10.4, -2.9, 19.61], [-7.46, -2.9, 19.61], [-8.93, -3.97, 19.73], [-2.97, 3.49, 20.5], [-8.93, -2.3, 20.46], [-10.99, -0.27, 20.57], [-6.88, -0.27, 20.54], [-8.94, -5.32, 20.82], [-2.98, 5.05, 21.43], [-4.49, 0.9, 21.75], [-1.46, 0.9, 21.83], [-2.97, 1.79, 21.84], [-10.41, -3.27, 22.1], [-4.45, 3.34, 22.08], [-8.93, -1.7, 22.1], [-7.42, -0.84, 22.2], [-10.46, -0.85, 22.22], [-8.93, -5.03, 22.67], [-3.0, 5.36, 23.3], [-0.94, 0.31, 23.5], [-5.03, 0.32, 23.36], [-2.98, 2.32, 23.63], [-8.92, -3.53, 23.73], [-3.02, 3.98, 24.42], [-1.55, 3.0, 24.54], [-4.46, 2.84, 24.46], [-9.01, -1.1, 24.13], [-3.93, 1.14, 24.46], [-2.11, 1.12, 24.66], [-8.08, 2.18, 6.8], [-6.8, -4.42, 6.81], [-5.93, -2.18, 6.95], [-10.31, 0.4, 6.85], [-7.55, 0.41, 6.85], [-2.98, -0.61, 7.09], [-5.95, 0.29, 7.38], [-8.93, 1.0, 7.73], [-5.04, 2.99, 7.78], [-6.86, 2.99, 7.78], [-2.98, -2.07, 8.02], [-5.96, 1.72, 8.6], [-4.5, 4.09, 9.06], [-4.43, -2.5, 9.06], [-5.95, -1.73, 9.19], [-4.49, -0.09, 9.15], [-1.47, -0.09, 9.15], [-8.93, 1.47, 9.49], [-7.42, 2.37, 9.45], [-7.47, -4.23, 9.45], [-2.98, -1.79, 9.87], [-5.95, 1.98, 10.44], [-6.87, 3.52, 10.71], [-5.03, 3.52, 10.71], [-5.95, -1.04, 10.8], [-2.98, -0.21, 10.75], [-5.95, 0.64, 11.53], [-4.48, -0.43, 11.65], [-1.47, -0.43, 11.65], [-8.93, 1.88, 11.7], [-6.88, -2.19, 11.8], [-5.03, -2.19, 11.8], [-10.98, 0.48, 13.07], [-6.88, 0.48, 13.07], [-5.95, 3.01, 13.17], [-4.45, 5.32, 13.22], [-4.48, -1.27, 13.22], [-5.95, -2.34, 13.34], [-2.98, -1.45, 14.08], [-5.95, -0.66, 14.09], [-8.0, 1.35, 14.18], [-9.86, 1.35, 14.18], [-5.95, -3.72, 14.41], [-8.93, 0.07, 15.03], [-7.46, 2.5, 15.42], [-7.43, -4.1, 15.42], [-5.95, 3.37, 15.46], [-4.47, 4.93, 15.63], [-4.47, -1.67, 15.63], [-5.95, -0.11, 15.8], [-10.4, 0.77, 15.84], [-7.46, 0.77, 15.84], [-5.95, -3.41, 16.23], [-8.93, 0.38, 16.85], [-6.88, -4.68, 17.08], [-8.0, 1.92, 17.08], [-5.95, 3.92, 17.17], [-5.95, -1.89, 17.18], [-2.98, -0.99, 17.92], [-4.48, 4.53, 18.04], [-4.45, -2.06, 18.04], [-5.95, 0.25, 18.09], [-6.88, 2.78, 18.19], [-5.03, 2.78, 18.19], [-2.05, -1.15, 19.46], [-3.9, -1.15, 19.46], [-8.93, 1.38, 19.56], [-4.45, -2.9, 19.61], [-4.48, 3.69, 19.61], [-5.95, 2.62, 19.73], [-5.97, -3.11, 20.49], [-5.95, 4.3, 20.47], [-5.03, -0.27, 20.53], [-0.93, -0.26, 20.58], [-5.96, 1.26, 20.77], [-5.96, -1.55, 21.4], [-10.45, 0.89, 21.82], [-7.42, 0.89, 21.77], [-8.94, 1.78, 21.81], [-4.46, -3.27, 22.04], [-7.45, -3.27, 22.09], [-2.98, -1.7, 22.12], [-1.47, -0.84, 22.24], [-4.5, -0.85, 22.17], [-5.95, 1.58, 22.56], [-5.96, -1.23, 23.25], [-6.86, 0.32, 23.43], [-10.98, 0.3, 23.48], [-5.93, -4.3, 23.56], [-5.96, 3.06, 23.63], [-5.94, -2.65, 24.33], [-7.48, 2.93, 24.43], [-7.33, -3.75, 24.48], [-3.17, -1.07, 24.19], [-9.79, 1.14, 24.56], [-7.97, 1.16, 24.53], [-9.12, -4.7, 37.87], [-2.72, 2.89, 38.0], [-2.41, 0.19, 37.92], [-2.97, 5.7, 37.92], [-2.1, 4.25, 35.62], [-8.54, -3.43, 35.6], [-11.27, 0.4, 35.63], [-1.85, 1.51, 35.63], [-1.02, 0.04, 33.33], [-3.5, 1.13, 33.32], [-1.26, 2.78, 33.33], [-7.73, -4.91, 33.33], [-2.93, 2.39, 31.03], [-9.38, -5.31, 31.03], [-7.15, -3.66, 31.03], [-9.64, -2.56, 31.03], [-8.79, -4.01, 28.66], [-2.36, 3.65, 28.78], [-2.1, 0.89, 28.79], [-11.53, -0.19, 28.77], [-3.77, 0.51, 26.57], [-1.25, -0.46, 26.4], [-7.99, -5.54, 26.51], [-1.56, 2.19, 26.58], [-7.14, -0.3, 37.87], [-9.66, 0.69, 38.0], [-9.36, -2.01, 37.92], [-6.94, -3.09, 37.92], [-9.04, 2.05, 35.62], [-6.55, 0.97, 35.6], [-6.3, -1.8, 35.63], [-8.8, -0.69, 35.63], [-7.97, -2.16, 33.33], [-10.44, -1.07, 33.32], [-8.21, 0.58, 33.33], [-5.74, -0.51, 33.33], [-9.88, 0.19, 31.03], [-7.4, -0.91, 31.03], [-5.16, 0.73, 31.03], [-7.66, 1.84, 31.03], [-6.82, 0.39, 28.63], [-9.31, 1.46, 28.74], [-9.06, -1.29, 28.76], [-6.59, -2.37, 28.68], [-10.75, -1.75, 26.48], [-8.25, -2.74, 26.25], [-5.9, -1.13, 26.4], [-8.5, -0.01, 26.51], [-5.15, 4.09, 37.87], [-4.7, -1.51, 38.0], [-7.38, 2.38, 37.92], [-4.95, 1.3, 37.92], [-4.08, -0.15, 35.62], [-4.57, 5.36, 35.6], [-4.32, 2.6, 35.63], [-6.82, 3.71, 35.63], [-5.98, 2.23, 33.33], [-5.48, -3.27, 33.32], [-3.25, -1.62, 33.33], [-3.76, 3.88, 33.33], [-4.92, -2.01, 31.03], [-5.41, 3.48, 31.03], [-3.18, 5.13, 31.03], [-2.7, -0.36, 31.03], [-4.83, 4.77, 28.75], [-4.36, -0.75, 28.8], [-7.09, 3.09, 28.77], [-4.61, 2.02, 28.76], [-5.8, -3.92, 26.37], [-6.16, 1.71, 25.89], [-4.0, 3.38, 26.53], [-3.55, -2.21, 26.62]], "relaxed_positions_A": [[-2.13, 2.18, 6.8], [-3.83, 2.18, 6.81], [-2.95, 4.42, 6.95], [-4.35, 0.4, 6.85], [-1.6, 0.41, 6.85], [-8.93, -0.61, 7.09], [-8.93, -6.31, 7.38], [-2.98, 1.0, 7.73], [-8.02, -3.61, 7.78], [-9.84, -3.61, 7.78], [-8.93, -2.07, 8.02], [-8.93, -4.88, 8.6], [-7.48, -2.5, 9.06], [-10.38, -2.5, 9.06], [-2.98, 4.87, 9.19], [-10.45, -0.09, 9.15], [-7.42, -0.09, 9.15], [-2.98, 1.47, 9.49], [-1.47, 2.37, 9.45], [-4.49, 2.37, 9.45], [-8.93, -1.79, 9.87], [-8.93, -4.62, 10.44], [-9.85, -3.07, 10.71], [-8.01, -3.07, 10.71], [-2.98, 5.56, 10.8], [-8.93, -0.21, 10.75], [-8.93, -5.96, 11.53], [-10.44, -0.43, 11.65], [-7.43, -0.43, 11.65], [-2.98, 1.88, 11.7], [-3.9, 4.41, 11.8], [-2.05, 4.41, 11.8], [-5.03, 0.48, 13.07], [-0.93, 0.48, 13.07], [-8.93, -3.58, 13.17], [-7.43, -1.27, 13.22], [-10.44, -1.27, 13.22], [-2.98, 4.25, 13.34], [-8.93, -1.45, 14.08], [-2.98, 5.94, 14.09], [-2.05, 1.35, 14.18], [-3.9, 1.35, 14.18], [-2.98, 2.88, 14.41], [-2.98, 0.07, 15.03], [-1.51, 2.5, 15.42], [-4.45, 2.5, 15.42], [-8.93, -3.23, 15.46], [-7.44, -1.67, 15.63], [-10.42, -1.67, 15.63], [-2.98, 6.49, 15.8], [-4.45, 0.77, 15.84], [-1.51, 0.77, 15.84], [-2.98, 3.19, 16.23], [-2.98, 0.38, 16.85], [-3.9, 1.92, 17.08], [-2.05, 1.92, 17.08], [-8.93, -2.68, 17.17], [-2.98, 4.71, 17.18], [-8.93, -0.99, 17.92], [-7.46, -2.06, 18.04], [-10.4, -2.06, 18.04], [-8.93, -6.35, 18.09], [-9.86, -3.82, 18.19], [-8.0, -3.82, 18.19], [-8.0, -1.15, 19.46], [-9.86, -1.15, 19.46], [-2.98, 1.38, 19.56], [-10.4, -2.9, 19.61], [-7.46, -2.9, 19.61], [-8.93, -3.97, 19.73], [-2.97, 3.52, 20.5], [-8.93, -2.31, 20.46], [-10.99, -0.27, 20.58], [-6.88, -0.27, 20.55], [-8.93, -5.32, 20.82], [-2.98, 5.05, 21.44], [-4.48, 0.89, 21.77], [-1.46, 0.9, 21.85], [-2.97, 1.77, 21.88], [-10.41, -3.26, 22.14], [-4.45, 3.35, 22.11], [-8.93, -1.67, 22.06], [-7.41, -0.84, 22.2], [-10.46, -0.85, 22.24], [-8.93, -5.05, 22.68], [-3.0, 5.35, 23.31], [-0.93, 0.3, 23.52], [-5.03, 0.3, 23.39], [-2.97, 2.3, 23.68], [-8.92, -3.59, 23.78], [-3.03, 3.95, 24.45], [-1.54, 2.98, 24.59], [-4.45, 2.83, 24.51], [-8.89, -1.14, 24.12], [-3.93, 1.1, 24.49], [-2.09, 1.07, 24.71], [-8.08, 2.18, 6.8], [-6.8, -4.42, 6.81], [-5.93, -2.18, 6.95], [-10.31, 0.4, 6.85], [-7.55, 0.41, 6.85], [-2.98, -0.61, 7.09], [-5.95, 0.29, 7.38], [-8.93, 1.0, 7.73], [-5.04, 2.99, 7.78], [-6.86, 2.99, 7.78], [-2.98, -2.07, 8.02], [-5.96, 1.72, 8.6], [-4.5, 4.09, 9.06], [-4.43, -2.5, 9.06], [-5.95, -1.73, 9.19], [-4.49, -0.09, 9.15], [-1.47, -0.09, 9.15], [-8.93, 1.47, 9.49], [-7.42, 2.37, 9.45], [-7.47, -4.23, 9.45], [-2.98, -1.79, 9.87], [-5.95, 1.98, 10.44], [-6.87, 3.52, 10.71], [-5.03, 3.52, 10.71], [-5.95, -1.04, 10.8], [-2.98, -0.21, 10.75], [-5.95, 0.64, 11.53], [-4.48, -0.43, 11.65], [-1.47, -0.43, 11.65], [-8.93, 1.88, 11.7], [-6.88, -2.19, 11.8], [-5.03, -2.19, 11.8], [-10.98, 0.48, 13.07], [-6.88, 0.48, 13.07], [-5.95, 3.01, 13.17], [-4.45, 5.32, 13.22], [-4.48, -1.27, 13.22], [-5.95, -2.34, 13.34], [-2.98, -1.45, 14.08], [-5.95, -0.66, 14.09], [-8.0, 1.35, 14.18], [-9.86, 1.35, 14.18], [-5.95, -3.72, 14.41], [-8.93, 0.07, 15.03], [-7.46, 2.5, 15.42], [-7.43, -4.1, 15.42], [-5.95, 3.37, 15.46], [-4.47, 4.93, 15.63], [-4.47, -1.67, 15.63], [-5.95, -0.11, 15.8], [-10.4, 0.77, 15.84], [-7.46, 0.77, 15.84], [-5.95, -3.41, 16.23], [-8.93, 0.38, 16.85], [-6.88, -4.68, 17.08], [-8.0, 1.92, 17.08], [-5.95, 3.92, 17.17], [-5.95, -1.89, 17.18], [-2.98, -0.99, 17.92], [-4.48, 4.53, 18.04], [-4.45, -2.06, 18.04], [-5.95, 0.25, 18.09], [-6.88, 2.78, 18.19], [-5.03, 2.78, 18.19], [-2.05, -1.15, 19.46], [-3.9, -1.15, 19.46], [-8.93, 1.38, 19.56], [-4.45, -2.9, 19.61], [-4.48, 3.69, 19.61], [-5.95, 2.62, 19.73], [-5.96, -3.08, 20.49], [-5.95, 4.29, 20.46], [-5.03, -0.27, 20.54], [-0.93, -0.26, 20.59], [-5.95, 1.26, 20.77], [-5.96, -1.55, 21.41], [-10.44, 0.88, 21.83], [-7.42, 0.89, 21.79], [-8.93, 1.75, 21.85], [-4.46, -3.27, 22.08], [-7.45, -3.27, 22.12], [-2.98, -1.67, 22.09], [-1.47, -0.83, 22.25], [-4.5, -0.85, 22.18], [-5.95, 1.56, 22.57], [-5.95, -1.24, 23.25], [-6.85, 0.31, 23.44], [-10.98, 0.28, 23.5], [-5.93, -4.32, 23.62], [-5.95, 3.0, 23.67], [-5.92, -2.67, 24.35], [-7.47, 2.9, 24.46], [-7.34, -3.77, 24.53], [-3.14, -1.14, 24.21], [-9.78, 1.08, 24.62], [-7.96, 1.13, 24.58], [-9.12, -4.68, 37.94], [-2.71, 2.91, 38.06], [-2.41, 0.2, 37.99], [-2.96, 5.72, 37.99], [-2.09, 4.26, 35.69], [-8.53, -3.41, 35.66], [-11.26, 0.42, 35.7], [-1.85, 1.53, 35.69], [-1.01, 0.05, 33.39], [-3.49, 1.15, 33.39], [-1.26, 2.8, 33.39], [-7.72, -4.89, 33.39], [-2.93, 2.41, 31.1], [-9.38, -5.29, 31.09], [-7.14, -3.64, 31.1], [-9.64, -2.54, 31.09], [-8.78, -4.01, 28.72], [-2.35, 3.68, 28.81], [-2.08, 0.91, 28.85], [-11.52, -0.19, 28.82], [-3.75, 0.52, 26.61], [-1.23, -0.45, 26.46], [-7.98, -5.52, 26.56], [-1.55, 2.2, 26.62], [-7.13, -0.29, 37.94], [-9.66, 0.71, 38.06], [-9.36, -1.99, 37.99], [-6.93, -3.08, 37.99], [-9.04, 2.07, 35.69], [-6.55, 0.99, 35.66], [-6.3, -1.78, 35.7], [-8.8, -0.67, 35.69], [-7.96, -2.14, 33.39], [-10.44, -1.05, 33.39], [-8.2, 0.6, 33.39], [-5.74, -0.49, 33.39], [-9.88, 0.21, 31.1], [-7.39, -0.89, 31.09], [-5.16, 0.75, 31.1], [-7.65, 1.86, 31.09], [-6.78, 0.4, 28.63], [-9.29, 1.49, 28.78], [-9.04, -1.28, 28.82], [-6.57, -2.36, 28.74], [-10.73, -1.73, 26.44], [-8.2, -2.72, 26.37], [-5.87, -1.12, 26.44], [-8.49, 0.01, 26.54], [-5.15, 4.11, 37.94], [-4.7, -1.49, 38.06], [-7.37, 2.4, 37.99], [-4.95, 1.32, 37.99], [-4.08, -0.13, 35.69], [-4.56, 5.38, 35.66], [-4.31, 2.62, 35.7], [-6.81, 3.72, 35.69], [-5.98, 2.25, 33.39], [-5.48, -3.25, 33.39], [-3.24, -1.6, 33.39], [-3.75, 3.9, 33.39], [-4.91, -1.99, 31.1], [-5.41, 3.5, 31.09], [-3.17, 5.15, 31.1], [-2.69, -0.34, 31.09], [-4.83, 4.79, 28.83], [-4.34, -0.73, 28.86], [-7.07, 3.11, 28.83], [-4.6, 2.04, 28.8], [-5.77, -3.91, 26.39], [-6.16, 1.77, 25.97], [-3.99, 3.43, 26.59], [-3.52, -2.18, 26.71]], "largest_force_eV_per_A": 0.052}, "notes_on_the_results": {"warnings": ["The slab of MgB₇ carries a field, by which its levels are put 0.15 eV lower at the interface than in its middle. The values are less sure for that.", "Alone, the slab of MgB₇ has states deep in its gap, as a face that isn't fully reconstructed does. Its bare levels, the dipole and the work may therefore be far from a real surface's, and so may the line-up where the crystals hardly bond."]}, "run_times": ["structure search with the learned potential PET-MAD and D3 (264 atoms): 827 s on 16 vCPUs (AMD EPYC).", "r²SCAN+rVV10 potentials and edges of a bulk crystal in our DFT code (32 atoms): 11 s on 16 vCPUs (Intel Xeon).", "HSE06 band edges of a bulk crystal in our DFT code (32 atoms): 22 s on 16 vCPUs (Intel Xeon).", "r²SCAN+rVV10 relaxation of a slab in our DFT code, 3 runs (72 to 264 atoms): 33 to 278 s each on 16 vCPUs (AMD EPYC).", "r²SCAN+rVV10 single point of a slab in our DFT code, 3 runs (72 to 264 atoms): 66 to 553 s each on 16 vCPUs (AMD EPYC)."]}